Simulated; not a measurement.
{"title": "Electromigration barriers: the Nb vacancy in NbSi2", "crystal": {"formula": "NbSi2", "structure": "C40", "space group": "P6_222 (180)", "r²SCAN conventional cell's edges in Å, and its angles": [4.794, 4.794, 6.582, 90.0, 90.0, 120.0]}, "method": "Plane-wave PAW DFT in our DFT code, in a periodic cell of 162 sites, at the perfect crystal's lattice at 0 K, with no spin–orbit coupling or zero-point energy. The learned potential PET-MAD proposed the starting structures, and gives none of the values. Structures and vibrations are r²SCAN's, without spin, with 0.25 eV of Gaussian smearing and k-points about 0.25 Å⁻¹ apart. Energies are single points on an interpolated mesh that is three times as fine, extrapolated from 0.15 eV of smearing to none, each with a search for lower electronic and magnetic states at 0.25 Å⁻¹. PBEsol and RPBE take those structures, scaled to their own volumes of the crystal. The smooth cutoff's middle is 360 eV in r²SCAN and 360 eV in the others. Each energy is corrected to zero pressure, by r²SCAN's stress and bulk modulus.", "lab_check": "This method missed its lab check. The main method differed from the measured values of 12 energies of vacancies' formation and migration by 12% on average; 5 elements' activation energies of self-diffusion by 3% on average; 5 elements' diffusion coefficients at high temperatures by a factor of 6.9 on average (all too low); 7 tracers' activation energies in compounds by 27% on average (5 too high); and 4 tracers' diffusion coefficients in compounds by a factor of 110 on average (all too low). Those are in Al, Co, Cu, Mo, MoSi2, Ni2Si, Ni3Al, NiAl, TiAl and W, and we found no firm value for Ru, Rh or Ir. Only the compounds' tracers were outside our limits. Compounds were taken as exactly stoichiometric, though a slight excess of one element can move their energies by more than these misses.", "our_tests": "In r²SCAN, in five or six crystals of high symmetry, cells of over twice the size moved 24 single defects' formation energies by 2% on average (0.13 eV at most), and 10 vacancies' barriers by 2% (0.08 eV). One of those cells' 9 searches for an interstitial missed its lowest form, by 0.2 eV. Denser k-points moved such energies by under 1% on average, and prefactors by up to threefold. A second search, on another potential, repeated 20 of 20 defects' barriers, and VASP's single points differed on 13 by under 1% on average (0.04 eV at most). A search can still miss a lower form or route. ", "about": "As this defect travels it carries 1 Nb atom the other way. A migration barrier is the highest saddle of the lowest route found on which the defect advances without end, over the lowest form that has the same atoms, which needn't lie on that route. How much it carries depends on its number too, so the activation energy adds its formation energy, with atoms taken from or given to the bulk. That is an effective energy at 300 °C, with the chemical potentials that the bulk's single defects set at the exact composition. Rates are from classical harmonic transition-state theory, with the forms in equilibrium with each other, and are poor for barriers under about 0.15 eV. All methods use r²SCAN's vibrations of all the free atoms, in which any mode under 1.0 THz counts as that, but for a saddle's unstable one. Diffusion is that of a walk on the listed hops. A hop with no prefactor of its own takes that of r²SCAN's limiting one, and a form with no vibrations of its own takes the entropy of r²SCAN's lowest. The walk's count of parallel paths can be threefold off. The temperatures stand for a working chip, an accelerated test and the hottest step in making its wiring, at zero pressure. The current's force isn't calculated here. Lengths are in Å, volumes in Å³, charges in e and moments in μB. Directions have three indices. Bader charges are rough, and are left out where the program found their basins unstable.", "search": {"about": "The potential tried hops of near atoms of either element into an empty site, and of two in a chain where one alone fell back. The defect had to stay within about 5 Å across, with at most three further misplaced atoms or empty sites. It sought no saddle over 7 eV. r²SCAN screened the likely hops by single points, and refined the lowest routes by climbing-image elastic bands.", "on the potential": {"forms": 51, "elastic bands": 225}, "in r²SCAN": {"single points": 40, "relaxations": 1, "elastic bands": 1}}, "effective formation energy of its lowest form, eV": {"r²SCAN": 2.41, "PBEsol": 2.5, "RPBE": 2.21, "spread": "0.29 eV, or 12% of their mean size"}, "supercell": [[0.0, 0.0, 13.1637], [14.3827, 0.0, 0.0], [7.1914, 12.4558, 0.0]], "perfect crystal, in r²SCAN": {"Si": {"mean Bader charge": -0.45, "mean Bader volume": 15.0}, "Nb": {"mean Bader charge": 0.9, "mean Bader volume": 13.7}}, "forms, with energies over each method's lowest": [{"form": 1, "energy, eV": {"r²SCAN": 0.0, "PBEsol": 0.0, "RPBE": 0.0}, "in r²SCAN": {"parts": [{"part": "Nb vacancy", "neighbours": {"Si": "4 at 2.47, 4 at 2.65, 2 at 2.82", "Nb": "4 at 3.28"}, "neighbours in the perfect cell": {"Si": "4 at 2.61, 4 at 2.73, 2 at 2.84", "Nb": "4 at 3.25"}, "neighbours' mean Bader charges": {"Si": -0.35, "Nb": 0.87}}], "structure": {"elements, in order": "Si108Nb53", "positions": [[2.3866, 2.8375, 3.2849], [13.1123, 3.4866, 5.4752], [15.6239, 3.4842, 1.0972], [14.2897, 1.4359, 3.2119], [3.6435, 0.6605, 5.4788], [1.0633, 0.6968, 1.0817], [2.3963, 2.8375, 9.8666], [13.1825, 3.3532, 12.146], [15.6346, 3.4908, 7.6791], [14.3699, 1.3085, 9.8824], [3.6476, 0.6611, 12.0677], [1.1331, 0.6669, 7.6833], [7.1941, 2.8292, 3.2895], [3.5376, 3.4949, 5.4802], [6.0551, 3.4921, 1.097], [4.7917, 1.3227, 3.2895], [8.4481, 0.6573, 5.4799], [5.9305, 0.6596, 1.0969], [7.1906, 2.8345, 9.8713], [3.5412, 3.4963, 12.0707], [6.0528, 3.4941, 7.6767], [4.7948, 1.3175, 9.8713], [8.4442, 0.6554, 12.0706], [5.9326, 0.6581, 7.6766], [4.7975, 6.988, 3.29], [15.5241, 7.6457, 5.4864], [18.0376, 7.6496, 1.097], [16.7842, 5.4706, 3.2873], [6.0557, 4.8107, 5.4838], [3.5237, 4.8023, 1.0971], [4.7966, 6.991, 9.8738], [15.5269, 7.64, 12.0683], [18.0378, 7.647, 7.681], [16.7807, 5.468, 9.8777], [6.0533, 4.8124, 12.0678], [3.5338, 4.8084, 7.6789], [12.0786, 2.7157, 3.2118], [8.3421, 3.4917, 5.4787], [10.9219, 3.4549, 1.0817], [9.5993, 1.3144, 3.2846], [13.2559, 0.6653, 5.4751], [10.7445, 0.6676, 1.0969], [11.9982, 2.8434, 9.8825], [8.3379, 3.4906, 12.0677], [10.8524, 3.4852, 7.6832], [9.5889, 1.3144, 9.8665], [13.1857, 0.7984, 12.1453], [10.7335, 0.6613, 7.6788], [9.5926, 6.9809, 3.293], [5.9352, 7.6483, 5.4843], [8.4538, 7.6486, 1.097], [7.2065, 5.4586, 3.2848], [10.8536, 4.7957, 5.4803], [8.3555, 4.8006, 1.0894], [9.5881, 6.9866, 9.8728], [5.9334, 7.6632, 12.073], [8.4479, 7.6455, 7.6789], [7.1938, 5.4678, 9.8734], [10.8413, 4.8016, 12.061], [8.332, 4.8088, 7.675], [7.1819, 11.14, 3.2964], [17.9186, 11.7994, 5.4911], [20.4387, 11.8831, 1.1119], [19.1777, 9.6275, 3.29], [8.4476, 8.9623, 5.485], [5.9383, 8.9874, 1.1046], [7.1825, 11.1535, 9.8772], [17.9233, 11.8076, 12.0728], [20.4298, 11.808, 7.6744], [19.1803, 9.6306, 9.8788], [8.4448, 8.9685, 12.0647], [5.9333, 8.9634, 7.6826], [14.3822, 6.9802, 3.2901], [10.7295, 7.6456, 5.485], [13.2389, 7.6201, 1.1048], [11.9953, 5.4677, 3.2967], [15.6412, 4.8086, 5.4913], [13.1215, 4.7243, 1.1122], [14.379, 6.9771, 9.8791], [10.7321, 7.6389, 12.0649], [13.2435, 7.6445, 7.6828], [11.9942, 5.4542, 9.8774], [15.6362, 4.7996, 12.0731], [13.1297, 4.7998, 7.6746], [11.9706, 11.1491, 3.2846], [8.3235, 11.8123, 5.4802], [10.8215, 11.8069, 1.0893], [9.5847, 9.6267, 3.293], [13.2419, 8.9597, 5.4844], [10.7234, 8.9589, 1.0971], [11.9829, 11.1399, 9.8734], [8.3355, 11.8059, 12.061], [10.8448, 11.7991, 7.675], [9.5887, 9.6211, 9.8729], [13.2436, 8.9441, 12.0731], [10.729, 8.9625, 7.6789], [16.7757, 11.1372, 3.287], [13.1213, 11.7973, 5.4836], [15.6532, 11.8052, 1.0969], [14.3797, 9.6197, 3.29], [18.0358, 8.9622, 5.4863], [15.5224, 8.9579, 1.0971], [16.7785, 11.1396, 9.8774], [13.1236, 11.7951, 12.0678], [15.6429, 11.7997, 7.6787], [14.38, 9.6166, 9.874], [18.0328, 8.9673, 12.0681], [15.5217, 8.961, 7.681], [1.198, 2.0744, 5.4829], [2.3774, 0.0224, 3.2774], [13.1841, 2.076, 7.6789], [1.213, 2.0822, 12.0392], [2.397, 0.0007, 9.8668], [3.5996, 2.0798, 1.1008], [5.9928, 2.0761, 5.4835], [7.1844, -0.0023, 3.2886], [3.5959, 2.0767, 7.6774], [5.9927, 2.0758, 12.0681], [7.1874, -0.0008, 9.8716], [15.5866, 6.2292, 1.0932], [3.5984, 6.2309, 5.4861], [4.8015, 4.1543, 3.2889], [15.5819, 6.228, 7.6804], [3.6013, 6.2328, 12.0689], [4.7979, 4.1527, 9.8717], [8.3861, 2.0721, 1.1008], [10.7877, 2.0777, 5.4827], [11.9728, -0.0092, 3.3181], [8.3895, 2.0755, 7.6774], [10.7725, 2.0693, 12.0393], [11.9871, -0.0004, 9.875], [5.9975, 6.2304, 1.0971], [8.3954, 6.2234, 5.4833], [9.6084, 4.1297, 3.2776], [5.9932, 6.2283, 7.6788], [8.3894, 6.232, 12.0668], [9.5883, 4.1512, 9.8668], [17.9734, 10.3783, 1.0932], [5.9923, 10.3803, 5.4908], [7.195, 8.3013, 3.2909], [17.9776, 10.38, 7.6801], [5.9834, 10.4078, 12.08], [7.1899, 8.3108, 9.8744], [10.7987, 6.2079, 1.0971], [13.1849, 6.2276, 5.4911], [14.3957, 4.1609, 3.3186], [10.7878, 6.2266, 7.6789], [13.1936, 6.1996, 12.0804], [14.3808, 4.1522, 9.8753], [8.3787, 10.3993, 1.0969], [10.7817, 10.3846, 5.4832], [11.9823, 8.3063, 3.2909], [8.3891, 10.3813, 7.6789], [10.7875, 10.3754, 12.0669], [11.9868, 8.2969, 9.8746], [13.1796, 10.377, 1.0971], [15.5788, 10.3771, 5.4859], [16.78, 8.3038, 3.2897], [13.1837, 10.3797, 7.6788], [15.5757, 10.3747, 12.069], [16.7796, 8.3038, 9.8741]]}}}], "hops, with energies likewise": [{"hop": 1, "from form": 1, "to form": 1, "moves": ["Nb goes 3.31 Å, from Nb's site to Nb's site", "Si swings aside and back"], "saddle, eV": {"r²SCAN": 4.73, "PBEsol": 4.79, "RPBE": 4.51}, "r²SCAN Vineyard prefactor from form 1, THz": 45.0}], "directions": {"in the basal plane": {"the hops in one period of r²SCAN's route, each in some orientation and sense": [1, 1], "limiting hop": {"r²SCAN": 1, "PBEsol": 1, "RPBE": 1}, "migration barrier, eV": {"r²SCAN": 4.73, "PBEsol": 4.79, "RPBE": 4.51, "spread": "0.27 eV, or 6% of their mean size"}, "activation energy, with its formation, eV": {"r²SCAN": 7.14, "PBEsol": 7.29, "RPBE": 6.72, "spread": "0.57 eV, or 8% of their mean size"}, "r²SCAN migration volume": 9.3, "r²SCAN barrier in the fixed cell, with the structures' own k-points and smearing, eV": {"our DFT code": 4.81, "VASP's single points on our DFT code's structures": 4.81}, "rates": {"r²SCAN unstable mode, i THz": 1.3, "r²SCAN Vineyard prefactor from form 1, in the fixed cell, THz": 45.0, "prefactor with thermal expansion, as used, THz": 1100.0, "log10 of the passages over one such saddle each way, per second, over the number of defects in the lowest form": {"100 °C": {"r²SCAN": -48.8, "PBEsol": -49.6, "RPBE": -45.9, "spread": 3.7}, "300 °C": {"r²SCAN": -26.5, "PBEsol": -27.1, "RPBE": -24.7, "spread": 2.4}, "400 °C": {"r²SCAN": -20.4, "PBEsol": -20.8, "RPBE": -18.8, "spread": 2.0}}}, "log10 of the defect's own diffusion coefficient at 300 °C, in cm²/s": {"r²SCAN": -41.8, "PBEsol": -42.3, "RPBE": -39.9}, "limiting saddle, in r²SCAN": {"moving atoms": [{"element": "Nb", "off the straight line": 0.94, "neighbours": {"Si": "2 at 2.39, 2 at 2.57, 2 at 2.75"}, "Bader charge": 0.79, "Bader volume": 16.5}, {"element": "Si", "off the straight line": 0.46, "neighbours": {"Si": "1 at 2.32, 1 at 2.35, 1 at 2.65", "Nb": "1 at 2.39, 1 at 2.52, 1 at 2.54, 1 at 2.61"}, "Bader charge": -0.45, "Bader volume": 14.1}], "structure": {"elements, in order": "Si108Nb53", "positions": [[2.5322, 2.6885, 3.4454], [13.1102, 3.4764, 5.4754], [16.1257, 3.6825, 1.5037], [14.2953, 1.4102, 3.1889], [3.6573, 0.6351, 5.4976], [1.1537, 0.7664, 1.07], [2.316, 2.691, 9.9239], [12.6406, 3.6814, 11.6614], [15.6551, 3.4764, 7.6883], [14.4701, 1.4102, 9.9749], [3.6668, 0.6357, 12.0567], [1.125, 0.6464, 7.694], [7.2001, 2.8214, 3.2983], [3.5588, 3.5023, 5.523], [6.0678, 3.4797, 1.1037], [4.82, 1.2853, 3.2991], [8.449, 0.6392, 5.4841], [5.9518, 0.6458, 1.0929], [7.1826, 2.8214, 9.8654], [3.5158, 3.4409, 12.0757], [6.0409, 3.4806, 7.6831], [4.7884, 1.3003, 9.8741], [8.4309, 0.6457, 12.0708], [5.9337, 0.6392, 7.6796], [4.813, 6.9889, 3.3024], [15.524, 7.63, 5.4848], [18.0412, 7.6451, 1.0922], [16.8049, 5.4848, 3.3182], [6.0712, 4.7999, 5.4945], [3.7265, 4.872, 1.0761], [4.8031, 6.9878, 9.8678], [15.5377, 7.6258, 12.0549], [18.0381, 7.641, 7.6812], [16.7914, 5.4705, 9.8431], [6.0395, 4.7983, 12.0673], [3.5338, 4.7881, 7.6934], [12.0666, 2.6911, 3.2397], [8.3419, 3.4806, 5.4806], [10.8664, 3.4406, 1.0881], [9.5943, 1.3002, 3.2896], [13.2577, 0.6464, 5.4697], [10.7162, 0.6359, 1.1068], [11.8508, 2.6891, 9.7186], [8.3148, 3.4798, 12.06], [10.8239, 3.5022, 7.6406], [9.5627, 1.2853, 9.8645], [13.2286, 0.7669, 12.0942], [10.7255, 0.6352, 7.6662], [9.5797, 6.9878, 3.2958], [5.9438, 7.6388, 5.4898], [8.4435, 7.6679, 1.0931], [7.2073, 5.455, 3.2915], [10.849, 4.7881, 5.4702], [8.3433, 4.7983, 1.0964], [9.5697, 6.9889, 9.8613], [5.9393, 7.6679, 12.0706], [8.4389, 7.6388, 7.674], [7.1754, 5.455, 9.8723], [10.6568, 4.8717, 12.0874], [8.3115, 4.7999, 7.6692], [7.1848, 11.1347, 3.3026], [17.9229, 11.7825, 5.4883], [20.4199, 11.84, 1.1324], [19.1769, 9.6246, 3.2896], [8.4494, 8.9522, 5.4826], [5.9403, 9.0021, 1.1044], [7.1979, 11.1348, 9.8612], [17.9346, 11.8034, 12.0793], [20.4409, 11.8086, 7.6764], [19.1879, 9.63, 9.8751], [8.4424, 9.0021, 12.0593], [5.9333, 8.9522, 7.6812], [14.3762, 6.9711, 3.2869], [10.7273, 7.641, 5.4824], [13.2277, 7.6257, 1.1088], [11.9741, 5.4704, 3.3204], [15.6378, 4.7869, 5.4882], [13.0327, 4.8507, 1.1959], [14.3891, 6.9711, 9.8767], [10.7243, 7.6451, 12.0714], [13.2414, 7.63, 7.6789], [11.9605, 5.4844, 9.8456], [15.7327, 4.8519, 11.9674], [13.1275, 4.7869, 7.6756], [11.9805, 11.1264, 3.2871], [8.3244, 11.8086, 5.4874], [10.8307, 11.8034, 1.0843], [9.5775, 9.63, 3.2887], [13.2441, 8.9445, 5.4852], [10.7225, 8.9667, 1.1045], [11.986, 11.1221, 9.8772], [8.3457, 11.8396, 12.0313], [10.8425, 11.7825, 7.6754], [9.5885, 9.6246, 9.8741], [13.2379, 8.9354, 12.0673], [10.7302, 8.9504, 7.6787], [16.7794, 11.1221, 3.2865], [13.1283, 11.7794, 5.4876], [15.6494, 11.7887, 1.099], [14.3823, 9.604, 3.2923], [18.0352, 8.9504, 5.4851], [15.5275, 8.9355, 1.0965], [16.7849, 11.1264, 9.8766], [13.1161, 11.7887, 12.0647], [15.6371, 11.7794, 7.676], [14.3831, 9.604, 9.8714], [18.043, 8.9668, 12.0591], [15.5213, 8.9445, 7.6785], [1.1865, 2.0597, 5.5004], [2.3899, -0.0084, 3.2901], [13.1962, 2.0597, 7.6633], [0.0015, 3.0228, 13.1636], [2.4041, -0.0136, 9.8563], [3.6304, 2.0646, 1.1163], [6.0001, 2.0613, 5.4892], [7.1925, -0.0239, 3.2902], [3.5989, 2.0629, 7.6808], [6.0035, 2.0623, 12.0623], [7.1902, -0.0239, 9.8734], [15.5672, 6.1968, 1.0822], [3.6063, 6.2186, 5.4992], [4.8232, 4.1524, 3.3236], [15.5796, 6.211, 7.6786], [3.6051, 6.2135, 12.0504], [4.7803, 4.1205, 9.8861], [8.3792, 2.0623, 1.1013], [10.7838, 2.0629, 5.4829], [11.9786, -0.0136, 3.3074], [8.3826, 2.0613, 7.6745], [10.752, 2.0645, 12.0472], [11.9928, -0.0083, 9.8737], [6.0227, 6.2436, 1.0977], [8.3983, 6.2133, 5.4821], [9.6024, 4.1205, 3.2776], [5.9844, 6.2132, 7.6816], [8.36, 6.2435, 12.066], [9.5595, 4.1524, 9.8401], [17.9574, 10.3542, 1.091], [5.9959, 10.3638, 5.4929], [7.193, 8.3047, 3.2917], [17.9812, 10.3698, 7.6792], [5.9977, 10.4451, 12.0766], [7.1897, 8.3047, 9.872], [10.7776, 6.2133, 1.1132], [13.1857, 6.211, 5.4851], [14.3892, 4.1285, 3.3069], [10.7764, 6.2186, 7.6645], [13.1984, 6.1966, 12.0815], [14.3761, 4.1285, 9.8569], [8.3849, 10.445, 1.0872], [10.7842, 10.3698, 5.4845], [11.981, 8.2965, 3.2919], [8.3867, 10.3638, 7.6708], [10.8081, 10.3542, 12.0727], [11.9855, 8.2784, 9.8761], [13.1855, 10.364, 1.0933], [15.5834, 10.361, 5.4835], [16.7799, 8.2784, 3.2877], [13.182, 10.361, 7.6802], [15.5799, 10.3639, 12.0704], [16.7845, 8.2965, 9.8718]]}}}, "along c": {"the hops in one period of r²SCAN's route, each in some orientation and sense": [1, 1, 1], "limiting hop": {"r²SCAN": 1, "PBEsol": 1, "RPBE": 1}, "energies and rates": "the same as in the basal plane", "log10 of the defect's own diffusion coefficient at 300 °C, in cm²/s": {"r²SCAN": -41.6, "PBEsol": -42.1, "RPBE": -39.7}}}, "for reference, copper's vacancy, calculated alike": {"migration barrier, eV": {"r²SCAN": 0.81, "PBEsol": 0.82, "RPBE": 0.69}, "activation energy, with its formation, eV": {"r²SCAN": 1.96, "PBEsol": 2.07, "RPBE": 1.68}}, "run_times": ["r²SCAN relaxation of the crystal, and its stresses in each functional, in our DFT code (9 atoms): 58 s on 16 vCPUs (AMD EPYC).", "r²SCAN relaxation in our DFT code (162 atoms): 20 s on 16 vCPUs (AMD EPYC).", "r²SCAN single point, with a search for lower electronic states, in our DFT code, 3 runs (161 to 162 atoms): 24 to 29 s each on one H200.", "PBEsol single point, with a search for lower electronic states, in our DFT code, 3 runs (161 to 162 atoms): 17 to 20 s each on one H200.", "RPBE single point, with a search for lower electronic states, in our DFT code, 3 runs (161 to 162 atoms): 18 to 21 s each on one H200.", "r²SCAN vibrations in our DFT code, 4 runs (161 to 162 atoms): 14 to 506 s each on one H200.", "search for forms and paths on a learned potential (161 atoms): 4,246 s on 16 vCPUs (AMD EPYC).", "r²SCAN single points on proposed structures in our DFT code, 7 runs (161 atoms): 124 to 251 s each on 16 vCPUs (AMD EPYC).", "r²SCAN relaxation in our DFT code (161 atoms): 11 s on one H200.", "r²SCAN climbing-image elastic band in our DFT code (161 atoms): 1,306 s on 16 vCPUs (AMD EPYC)."]}